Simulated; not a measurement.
{"material": "P-3m1 BaMg₂Sb₂(10-11) on I4/mmm Ca₄P₂O(110)", "family": "junctions of semiconductors and insulators", "design": {"substrate": "Ca4P2O", "film": "BaMg2Sb2", "fit": 1}, "method": "One abrupt interface between two stoichiometric slabs in vacuum, at 0 K, with the film strained to the substrate. Indices are on the axes of each space group's standard setting. Each crystal was relaxed beforehand in r²SCAN+rVV10 in VASP. The learned potential PET-MAD ranked its faces and endings, and with D3 chose the arrangement, and but for magnetic metals and some other magnets set the film's thinning and inner displacements and each slab's far face, which DFT holds as they are. r²SCAN+rVV10 in our DFT code (PAW, 480 eV, dipole correction) relaxed up to 6 Å on each side of the interface, and the same atoms of each slab alone, for up to three pairs of endings. The values are those of the pair with the highest work of separation less the cost of its two cuts, which is the potential's less what the bare slabs gain in DFT. Band edges are those of the unstrained bulk crystals in HSE06, plus any spin–orbit shift from r²SCAN in VASP, lined up by the atoms' potentials in each slab's middle, and followed to the interface along any field there.", "check_against_measurements": {"summary": "The valence offsets were compared with published measurements on 103 pairs, whatever face was measured, and the conduction offsets on 40, many of them derived from measured gaps. They were 0.91 and 0.93 eV off (root mean square). Half of the valence offsets were within 0.38 eV, but 19 missed by over 1 eV, and the worst by 3.9 eV. Sorted afterwards, those with a face that is said to be made neutral by a partly filled plane, or with a warning of a field, did no better than predicting no change, and those with a gap of over 6 eV were about 1.2 eV off. The work and the dipole are unchecked. About a fifth of the library was added after this comparison: most of its magnets, ordered alloys and semimetals, every crystal of over 24 atoms, and those with Pr, Nd or a noble gas.", "properties": {"valence offset": {"bar": "missed, with a mean error in a change of 0.92 eV, against a bar of 0.35 and 1.76 for predicting no change", "least_change_taken_as_resolved": "0.95 eV"}, "conduction offset": {"bar": "missed, with a mean error in a change of 0.70 eV, against a bar of 0.35 and 1.42 for predicting no change", "least_change_taken_as_resolved": "0.95 eV"}}}, "known_limit": "Our DFT code often warns that a k-mesh, which is shifted off Γ, lacks the crystal's symmetry. For 107 bulk crystals with that warning, the HSE06 gaps were within 0.1 eV of VASP's. Its effect on the slabs is untested.", "warnings": ["Nothing tests how far the two crystals would react in time, or whether this interface could be grown. Other faces, endings or oxygen contents can give very different values."], "caution": "Some of these results are doubtful; see the notes after them.", "substrate": {"formula": "Ca4P2O", "space_group": "I4/mmm", "lattice_lengths_A": [4.483, 4.483, 15.008], "face": "(110)", "cells_in_the_ending": 1, "outer_planes_before_relaxing": "Ca, Ca₂P₂O at 1.6 Å (the cut goes through a plane of Ca₂, and leaves it partly filled, with Ca)", "on_the_relaxed_bare_face": "each element's outermost atom lies at a depth of 0.0 Å for Ca, 1.2 Å for O and 1.4 Å for P", "hse06_gap_eV": 2.04, "r2scan_rvv10_gap_without_spin_orbit_coupling_eV": 1.58, "spin_orbit_coupling_included": false, "bare_ionisation_energy_eV": 2.66, "bare_electron_affinity_eV": 0.63}, "film": {"formula": "BaMg2Sb2", "space_group": "P-3m1", "lattice_lengths_A": [4.776, 4.776, 8.149], "face": "(10-11)", "cells_in_the_ending": 1, "outer_planes_before_relaxing": "Mg, BaSb at 1.0 Å, Sb at 1.3 Å, Mg at 2.1 Å", "on_the_relaxed_bare_face": "each element's outermost atom lies at a depth of 0.0 Å for Mg, 0.2 Å for Sb and 0.5 Å for Ba", "note": "The lattice lengths are the unstrained crystal's, and the bare levels the strained film's.", "hse06_gap_eV": 1.17, "r2scan_rvv10_gap_without_spin_orbit_coupling_eV": 1.16, "spin_orbit_coupling_included": true, "bare_ionisation_energy_eV": 4.12, "bare_electron_affinity_eV": 2.95}, "fit": "3 cells of BaMg₂Sb₂(10-11) on 3 of Ca₄P₂O(110), with [01-1-1] along [3-3-1], in 142.7 Å² and 216 atoms; the film is strained by +4.8% and +4.1% in the plane and −1.5% along its normal", "values": {"valence_offset_eV": 0.31, "conduction_offset_eV": -0.56, "work_of_separation_J_per_m2": 0.81, "shortest_distance_across_A": 2.02, "interface_dipole_eV": 1.77, "alignment": "straddling (type I), with the lower conduction edge in BaMg₂Sb₂ and the higher valence edge in BaMg₂Sb₂"}, "standard_errors": {}, "definitions": {"valence_offset_eV": "The film's valence edge less the substrate's.", "conduction_offset_eV": "The film's conduction edge less the substrate's.", "work_of_separation_J_per_m2": "The energy to part the interface into two relaxed slabs, with the film still strained.", "shortest_distance_across_A": "The shortest distance between an atom of the substrate and one of the film.", "interface_dipole_eV": "How far joining raises the film's levels against the substrate's, from where a common vacuum level puts them."}, "search": ["the learned potential PET-MAD, with D3's dispersion, relaxed 32 placings, and has a work of separation of 0.86 J/m² for this one", "Ca₄P₂O ends, before relaxing and in one cell of its face, in Ca, Ca₂P₂O at 1.6 Å (the cut goes through a plane of Ca₂, and leaves it partly filled, with Ca)", "BaMg₂Sb₂ ends, before relaxing and in one cell of its face, in Mg, BaSb at 1.0 Å, Sb at 1.3 Å, Mg at 2.1 Å"], "other_endings": [], "bonding": "shortest distance across 2.02 Å (Mg–O, the film's atom first); contacts within 1.17 times their covalent radii and 0.7 Å of both atoms' shortest: Mg–O 0.7 per nm² at 2.02 Å, Mg–P 1.4 per nm² at 2.64 Å, Sb–Ca 6.3 per nm² at 3.14–3.69 Å, Mg–Ca 2.1 per nm² at 3.23 Å, Ba–Ca 3.5 per nm² at 3.44–4.25 Å", "structure": {"cell_A": [[-9.51, -7.504, 0.0], [9.51, -7.504, 0.0], [0.0, 0.0, 53.76]], "symbols": "Ca Ca Ca P P O Ca Ca Ca Ca P P O Ca Ca Ca Ca P P O Ca Ca Ca Ca P P O Ca Ca Ca Ca P P O Ca Ca Ca Ca P P O Ca Ca Ca Ca P P O Ca Ca Ca Ca P P O Ca Ca Ca Ca P P O Ca Ca Ca Ca P P O Ca Ca Ca Ca P P O Ca Ca Ca Ca P P O Ca Ca Ca Ca P P O Ca Ca Ca Ca P P O Ca Ca Ca Ca P P O Ca Ca Ca Ca P P O Ca Ca Ca Ca P P O Ca Ca Ca Ca P P O Ca Mg Sb Ba Sb Mg Mg Sb Ba Sb Mg Mg Sb Ba Sb Mg Mg Sb Ba Sb Mg Mg Sb Ba Sb Mg Mg Sb Ba Sb Mg Mg Sb Ba Sb Mg Mg Sb Ba Sb Mg Mg Sb Ba Sb Mg Mg Sb Ba Sb Mg Mg Sb Ba Sb Mg Mg Sb Ba Sb Mg Mg Sb Ba Sb Mg Mg Sb Ba Sb Mg Mg Sb Ba Sb Mg Mg Sb Ba Sb Mg Mg Sb Ba Sb Mg Mg Sb Ba Sb Mg", "substrate_atoms": 126, "positions_from_the_learned_potential_A": [[-2.0, -7.51, 7.28], [0.07, -4.96, 8.8], [-3.1, -2.55, 8.8], [0.12, -2.14, 8.74], [-3.05, -5.37, 8.74], [-0.14, -7.51, 8.48], [1.72, -7.51, 9.91], [-1.47, -7.51, 10.3], [-3.19, -4.94, 11.77], [-0.02, -2.57, 11.77], [6.38, -9.55, 11.77], [0.04, -5.46, 11.77], [-3.18, -7.5, 11.72], [-1.58, -7.5, 13.31], [1.58, -7.5, 13.31], [-0.0, -4.9, 14.89], [-3.17, -2.6, 14.89], [-0.0, -2.04, 14.89], [-3.17, -5.46, 14.89], [-0.0, -7.5, 14.89], [1.58, -7.5, 16.48], [-1.58, -7.5, 16.48], [-3.17, -4.9, 18.06], [0.0, -2.6, 18.06], [6.34, -9.55, 18.06], [-0.0, -5.46, 18.06], [-3.17, -7.5, 18.06], [-1.58, -7.5, 19.65], [1.58, -7.5, 19.65], [0.0, -4.92, 21.19], [6.29, -10.04, 21.2], [0.05, -2.04, 21.23], [-3.16, -5.44, 21.15], [0.01, -7.5, 21.24], [1.7, -7.5, 22.73], [-1.45, -7.5, 22.99], [-3.05, -4.94, 24.06], [-0.03, -2.58, 24.27], [6.38, -9.59, 24.17], [0.05, -5.36, 24.23], [-3.21, -7.44, 24.27], [1.27, -7.5, 25.83], [4.34, -7.51, 7.28], [-3.1, -12.46, 8.8], [-6.27, -10.05, 8.8], [-3.05, -9.64, 8.74], [3.29, -5.37, 8.74], [6.2, -7.51, 8.48], [8.06, -7.51, 9.91], [4.87, -7.51, 10.3], [3.15, -4.94, 11.77], [-3.19, -10.08, 11.77], [-6.29, -9.55, 11.77], [6.38, -5.46, 11.77], [3.16, -7.5, 11.72], [4.75, -7.5, 13.31], [7.92, -7.5, 13.31], [-3.17, -12.41, 14.89], [3.17, -2.6, 14.89], [-3.17, -9.55, 14.89], [3.17, -5.46, 14.89], [6.34, -7.5, 14.89], [7.92, -7.5, 16.48], [4.75, -7.5, 16.48], [3.17, -4.9, 18.06], [-3.17, -10.1, 18.06], [-6.34, -9.55, 18.06], [6.34, -5.46, 18.06], [3.17, -7.5, 18.06], [4.75, -7.5, 19.65], [7.92, -7.5, 19.65], [6.28, -4.96, 21.2], [3.17, -2.61, 21.19], [-3.15, -9.57, 21.17], [3.17, -5.45, 21.21], [6.34, -7.5, 21.22], [7.95, -7.5, 22.76], [4.83, -7.5, 23.03], [3.21, -4.96, 24.44], [-3.04, -10.09, 24.06], [-6.25, -9.52, 24.39], [6.38, -5.41, 24.16], [3.07, -7.5, 24.51], [7.78, -7.5, 25.87], [-8.34, -7.51, 7.28], [-6.27, -4.96, 8.8], [0.07, -10.05, 8.8], [3.29, -9.64, 8.74], [0.12, -12.87, 8.74], [-6.48, -7.51, 8.48], [-4.62, -7.51, 9.91], [-7.81, -7.51, 10.3], [-0.02, -12.44, 11.77], [3.15, -10.08, 11.77], [0.04, -9.55, 11.77], [-6.3, -5.46, 11.77], [9.5, -7.5, 11.72], [-7.92, -7.5, 13.31], [-4.75, -7.5, 13.31], [3.17, -12.41, 14.89], [0.0, -10.1, 14.89], [3.17, -9.55, 14.89], [0.0, -12.97, 14.89], [-6.34, -7.5, 14.89], [-4.75, -7.5, 16.48], [-7.92, -7.5, 16.48], [-0.0, -12.41, 18.06], [3.17, -10.1, 18.06], [0.0, -9.55, 18.06], [-6.34, -5.46, 18.06], [0.0, 0.0, 18.06], [-7.92, -7.5, 19.65], [-4.75, -7.5, 19.65], [3.17, -12.4, 21.19], [0.01, -10.09, 21.19], [3.16, -9.55, 21.21], [0.05, -12.97, 21.23], [-6.35, -7.51, 21.2], [-4.71, -7.5, 22.7], [-7.89, -7.51, 22.77], [-0.0, -12.43, 24.27], [3.22, -10.05, 24.43], [0.04, -9.64, 24.23], [-6.28, -5.49, 24.38], [-9.42, -7.51, 24.55], [-4.68, -7.49, 25.83], [0.82, -7.51, 46.48], [2.21, -5.01, 46.26], [4.92, -7.51, 46.03], [-1.92, -7.51, 45.83], [-0.57, -5.01, 44.97], [2.68, -5.01, 43.42], [4.13, -7.51, 42.64], [-2.68, -7.5, 42.39], [0.03, -5.01, 42.17], [1.46, -7.51, 41.37], [4.64, -7.49, 39.79], [-3.43, -7.49, 38.99], [-0.73, -5.0, 38.76], [1.98, -7.51, 38.53], [3.41, -5.01, 37.74], [-2.92, -7.49, 36.15], [-1.48, -4.99, 35.36], [1.22, -7.5, 35.13], [3.92, -5.01, 34.9], [-4.15, -5.01, 34.11], [-0.97, -4.99, 32.52], [0.46, -7.49, 31.72], [3.13, -5.02, 31.47], [-3.64, -4.97, 31.29], [-2.29, -7.5, 30.48], [0.8, -7.5, 29.0], [2.24, -5.12, 27.92], [-4.53, -4.65, 28.03], [-1.9, -7.5, 27.63], [-0.51, -5.01, 26.82], [0.82, -12.51, 46.48], [2.21, -10.01, 46.26], [-4.59, -5.01, 46.03], [-1.92, -12.51, 45.83], [-0.57, -10.01, 44.97], [2.68, -10.01, 43.42], [-5.38, -5.01, 42.64], [-2.68, -12.51, 42.39], [0.03, -10.01, 42.17], [1.46, -12.51, 41.37], [-4.87, -4.99, 39.79], [6.08, -4.99, 38.99], [-0.73, -10.01, 38.76], [1.98, -12.51, 38.53], [3.41, -10.01, 37.74], [-2.92, -12.49, 36.15], [-1.48, -10.0, 35.36], [1.22, -12.51, 35.13], [3.92, -10.01, 34.9], [-4.15, -10.01, 34.11], [-0.97, -9.99, 32.52], [0.46, -12.5, 31.72], [3.13, -9.98, 31.47], [-3.65, -10.02, 31.29], [-2.17, -12.51, 30.47], [0.9, -12.58, 28.85], [2.25, -9.89, 27.92], [-4.55, -10.35, 28.02], [-1.7, -12.42, 27.63], [-0.51, -9.99, 26.82], [0.82, -2.5, 46.48], [-7.3, -7.51, 46.26], [-4.59, -10.01, 46.03], [-1.92, -2.5, 45.83], [8.94, -7.51, 44.97], [-6.83, -7.51, 43.42], [-5.38, -10.01, 42.64], [-2.68, -2.5, 42.39], [-9.48, -7.51, 42.17], [1.46, -2.51, 41.37], [-4.87, -9.99, 39.79], [6.08, -10.0, 38.99], [8.78, -7.5, 38.76], [1.98, -2.51, 38.53], [-6.1, -7.51, 37.74], [-2.92, -2.48, 36.15], [8.02, -7.49, 35.36], [1.22, -2.5, 35.13], [-5.58, -7.51, 34.9], [5.36, -7.51, 34.11], [8.54, -7.49, 32.52], [0.46, -2.49, 31.72], [-6.36, -7.5, 31.56], [5.86, -7.5, 31.18], [-2.17, -2.48, 30.48], [0.89, -2.4, 28.85], [-6.92, -7.49, 28.24], [4.86, -7.5, 27.67], [-1.69, -2.58, 27.63], [-7.72, -7.51, 25.64]], "relaxed_positions_A": [[-2.0, -7.51, 7.28], [0.07, -4.96, 8.8], [-3.1, -2.55, 8.8], [0.12, -2.14, 8.74], [-3.05, -5.37, 8.74], [-0.14, -7.51, 8.48], [1.72, -7.51, 9.91], [-1.47, -7.51, 10.3], [-3.19, -4.94, 11.77], [-0.02, -2.57, 11.77], [6.38, -9.55, 11.77], [0.04, -5.46, 11.77], [-3.18, -7.5, 11.72], [-1.58, -7.5, 13.31], [1.58, -7.5, 13.31], [0.0, -4.9, 14.89], [-3.17, -2.6, 14.89], [0.0, -2.04, 14.89], [-3.17, -5.46, 14.89], [0.0, -7.5, 14.89], [1.58, -7.5, 16.48], [-1.58, -7.5, 16.48], [-3.17, -4.9, 18.06], [0.0, -2.6, 18.06], [6.34, -9.55, 18.06], [0.0, -5.46, 18.06], [-3.17, -7.5, 18.06], [-1.58, -7.5, 19.65], [1.58, -7.5, 19.65], [0.01, -4.92, 21.18], [6.28, -10.05, 21.2], [0.05, -2.03, 21.24], [-3.16, -5.45, 21.16], [0.01, -7.5, 21.25], [1.7, -7.5, 22.74], [-1.45, -7.5, 23.0], [-3.06, -4.93, 24.04], [-0.04, -2.57, 24.24], [6.39, -9.59, 24.17], [0.06, -5.36, 24.26], [-3.21, -7.43, 24.28], [1.27, -7.5, 25.84], [4.34, -7.51, 7.28], [-3.1, -12.46, 8.8], [-6.27, -10.05, 8.8], [-3.05, -9.64, 8.74], [3.29, -5.37, 8.74], [6.2, -7.51, 8.48], [8.06, -7.51, 9.91], [4.87, -7.51, 10.3], [3.15, -4.94, 11.77], [-3.19, -10.08, 11.77], [-6.29, -9.55, 11.77], [6.38, -5.46, 11.77], [3.16, -7.5, 11.72], [4.75, -7.5, 13.31], [7.92, -7.5, 13.31], [-3.17, -12.41, 14.89], [3.17, -2.6, 14.89], [-3.17, -9.55, 14.89], [3.17, -5.46, 14.89], [6.34, -7.5, 14.89], [7.92, -7.5, 16.48], [4.75, -7.5, 16.48], [3.17, -4.9, 18.06], [-3.17, -10.1, 18.06], [-6.34, -9.55, 18.06], [6.34, -5.46, 18.06], [3.17, -7.5, 18.06], [4.75, -7.5, 19.65], [7.92, -7.5, 19.65], [6.28, -4.96, 21.19], [3.18, -2.61, 21.19], [-3.15, -9.56, 21.17], [3.17, -5.46, 21.22], [6.34, -7.5, 21.23], [7.95, -7.5, 22.76], [4.84, -7.5, 23.04], [3.21, -4.95, 24.42], [-3.06, -10.1, 24.05], [-6.24, -9.51, 24.41], [6.4, -5.42, 24.17], [3.07, -7.5, 24.53], [7.78, -7.5, 25.87], [-8.34, -7.51, 7.28], [-6.27, -4.96, 8.8], [0.07, -10.05, 8.8], [3.29, -9.64, 8.74], [0.12, -12.87, 8.74], [-6.48, -7.51, 8.48], [-4.62, -7.51, 9.91], [-7.81, -7.51, 10.3], [-0.02, -12.44, 11.77], [3.15, -10.08, 11.77], [0.04, -9.55, 11.77], [-6.3, -5.46, 11.77], [9.5, -7.5, 11.72], [-7.92, -7.5, 13.31], [-4.75, -7.5, 13.31], [3.17, -12.41, 14.89], [0.0, -10.1, 14.89], [3.17, -9.55, 14.89], [0.0, -12.97, 14.89], [-6.34, -7.5, 14.89], [-4.75, -7.5, 16.48], [-7.92, -7.5, 16.48], [0.0, -12.41, 18.06], [3.17, -10.1, 18.06], [0.0, -9.55, 18.06], [-6.34, -5.46, 18.06], [0.0, 0.0, 18.06], [-7.92, -7.5, 19.65], [-4.75, -7.5, 19.65], [3.17, -12.39, 21.19], [0.01, -10.09, 21.18], [3.17, -9.54, 21.22], [0.05, -12.98, 21.24], [-6.34, -7.51, 21.21], [-4.7, -7.5, 22.71], [-7.89, -7.51, 22.77], [-0.01, -12.43, 24.24], [3.22, -10.06, 24.41], [0.05, -9.64, 24.26], [-6.28, -5.49, 24.4], [-9.4, -7.51, 24.57], [-4.66, -7.49, 25.84], [0.8, -7.51, 46.52], [2.19, -5.01, 46.31], [4.9, -7.51, 46.07], [-1.94, -7.51, 45.88], [-0.59, -5.01, 45.02], [2.65, -5.01, 43.46], [4.1, -7.51, 42.69], [-2.7, -7.5, 42.44], [0.0, -5.01, 42.21], [1.44, -7.51, 41.42], [4.62, -7.49, 39.83], [-3.46, -7.5, 39.03], [-0.75, -5.0, 38.81], [1.95, -7.51, 38.58], [3.39, -5.01, 37.78], [-2.95, -7.49, 36.2], [-1.51, -4.99, 35.4], [1.19, -7.5, 35.17], [3.9, -5.01, 34.95], [-4.17, -5.01, 34.15], [-1.0, -4.99, 32.56], [0.44, -7.5, 31.77], [3.11, -5.02, 31.5], [-3.67, -4.98, 31.33], [-2.31, -7.5, 30.5], [0.8, -7.5, 29.03], [2.26, -5.12, 27.97], [-4.53, -4.66, 28.02], [-1.89, -7.5, 27.66], [-0.51, -4.99, 26.81], [0.8, -12.51, 46.52], [2.19, -10.01, 46.31], [-4.61, -5.01, 46.07], [-1.94, -12.51, 45.88], [-0.59, -10.01, 45.02], [2.65, -10.01, 43.46], [-5.41, -5.01, 42.69], [-2.7, -12.51, 42.44], [0.0, -10.01, 42.21], [1.44, -12.52, 41.42], [-4.89, -4.99, 39.83], [6.05, -4.99, 39.03], [-0.75, -10.01, 38.81], [1.95, -12.51, 38.58], [3.39, -10.01, 37.78], [-2.95, -12.49, 36.2], [-1.51, -10.0, 35.4], [1.19, -12.51, 35.17], [3.9, -10.01, 34.95], [-4.17, -10.01, 34.15], [-1.0, -9.99, 32.56], [0.44, -12.5, 31.77], [3.11, -9.98, 31.5], [-3.67, -10.02, 31.32], [-2.19, -12.51, 30.5], [0.89, -12.58, 28.88], [2.26, -9.89, 27.97], [-4.54, -10.34, 28.01], [-1.7, -12.43, 27.68], [-0.51, -10.01, 26.81], [0.8, -2.5, 46.52], [-7.32, -7.51, 46.31], [-4.61, -10.01, 46.07], [-1.94, -2.5, 45.88], [8.92, -7.51, 45.02], [-6.86, -7.51, 43.46], [-5.41, -10.01, 42.69], [-2.7, -2.5, 42.44], [-9.5, -7.51, 42.21], [1.44, -2.51, 41.42], [-4.89, -9.99, 39.83], [6.05, -10.0, 39.03], [8.76, -7.5, 38.81], [1.95, -2.51, 38.58], [-6.12, -7.51, 37.78], [-2.95, -2.49, 36.2], [8.0, -7.5, 35.4], [1.19, -2.5, 35.17], [-5.61, -7.51, 34.95], [5.34, -7.51, 34.15], [8.51, -7.49, 32.56], [0.44, -2.49, 31.77], [-6.37, -7.5, 31.58], [5.83, -7.5, 31.23], [-2.18, -2.48, 30.5], [0.89, -2.42, 28.88], [-6.94, -7.5, 28.27], [4.84, -7.5, 27.66], [-1.7, -2.57, 27.68], [-7.7, -7.51, 25.64]], "largest_force_eV_per_A": 0.054}, "notes_on_the_results": {"warnings": ["Ca₄P₂O's bare levels, and so the dipole, are those of its partly filled plane, and may be far from a real surface's. So may the line-up, where the crystals hardly bond.", "In the slab of BaMg₂Sb₂, the elements' potentials have shifted from the bulk's by amounts that differ by 0.26 eV, and their mean places its edges.", "The joined cell has rearranged, moving an atom of Mg in BaMg₂Sb₂ by 2.4 Å, and another search could end elsewhere.", "The crystals have begun to react or mix, and the values include that. These atoms have lost at least half of their shortest bonds to their own crystal, and are bonded to the other: 1 Mg of BaMg₂Sb₂ (from Sb to O)."]}, "run_times": ["structure search with the learned potential PET-MAD and D3 (216 atoms): 367 s on 16 vCPUs (AMD EPYC).", "r²SCAN+rVV10 potentials and edges of a bulk crystal in our DFT code, 2 runs (5 to 7 atoms): 5 to 6 s each on 16 vCPUs (AMD EPYC).", "HSE06 band edges of a bulk crystal in our DFT code, 2 runs (5 to 7 atoms): 6 to 8 s each on 16 vCPUs (AMD EPYC).", "r²SCAN+rVV10 relaxation of a slab in our DFT code, 3 runs (90 to 216 atoms): 74 to 717 s each on 16 vCPUs (AMD EPYC, Intel Xeon).", "r²SCAN+rVV10 single point of a slab in our DFT code, 3 runs (90 to 216 atoms): 69 to 505 s each on 16 vCPUs (Intel Xeon)."]}